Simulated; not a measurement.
{"material": "amorphous Si₉₄Ti₆ oxynitride with 33% N", "family": "silicate, aluminate and oxynitride glasses", "design": {"Al": 0, "Mg": 0, "Sr": 0, "La": 0, "Y": 0, "Sc": 0, "Ta": 0, "Ti": 6, "nitrogen": 33}, "nominal_atomic_percent": {"Si": 34.6, "Ti": 2.21, "O": 42.34, "N": 20.85}, "method": "One small cell of this glass, which a learned potential quenched from the melt. r²SCAN in the DFT code relaxed the atoms without spin, in a cell whose volume the potential had set, and HSE06 was run on the result. A gap lies between a cell's highest filled and lowest empty levels at Γ, so tail and defect states count. The formation energy is from the elements' crystals and O₂ and N₂ molecules, with no correction. The quench is many orders of magnitude faster than any real melt's, and the glass has no hydrogen or pores, so a deposited film may be denser or lighter. This composition may crystallise, unmix or lose nitrogen when it is really melted.", "check_against_measurements": "None of these values has been checked against measurements.", "atoms_in_the_cell": {"N": 16, "O": 34, "Si": 27, "Ti": 2}, "shows_crystalline_order": false, "formation_energy_ev_per_atom": -2.226, "r2scan_gap_ev": 2.201, "hse06_gap_ev": 3.31, "relaxation": {"converged": true, "steps": 8, "energy_change_ev": -0.165, "largest_force_left_ev_per_angstrom": 0.028}, "structure_from_the_learned_potential": {"cubic_cell_side_angstrom": 10.065, "positions_angstrom": {"N": [[6.422, 6.214, 2.765], [6.408, 3.364, 2.212], [1.724, 1.211, 0.092], [0.027, 5.975, 9.25], [2.736, 8.46, 4.959], [3.857, 2.642, 1.09], [6.631, 1.64, 4.331], [4.534, 5.372, 1.318], [9.162, 6.35, 3.819], [0.521, 8.88, 9.586], [6.618, 2.263, 9.727], [7.143, 4.499, 4.855], [7.841, 4.673, 7.903], [9.341, 3.222, 9.794], [5.371, 3.866, 6.769], [3.67, 4.66, 8.892]], "O": [[9.228, 1.777, 4.364], [8.081, 9.876, 5.918], [8.589, 7.748, 1.612], [3.62, 1.961, 8.109], [3.875, 9.497, 9.448], [2.963, 0.117, 2.431], [4.262, 5.945, 5.076], [4.657, 3.506, 4.146], [1.659, 6.102, 4.747], [5.675, 0.81, 1.835], [5.526, 7.99, 0.903], [4.922, 9.657, 4.064], [1.776, 4.335, 0.714], [1.722, 9.823, 7.221], [3.821, 7.645, 2.798], [9.755, 5.682, 6.44], [4.905, 7.249, 8.537], [8.191, 0.207, 0.761], [1.36, 2.05, 2.648], [7.349, 7.357, 5.26], [3.001, 3.871, 6.317], [1.212, 0.456, 4.765], [9.483, 5.052, 1.63], [8.676, 0.75, 8.499], [7.36, 9.406, 3.162], [2.546, 6.976, 9.651], [2.803, 6.727, 7.076], [9.891, 9.94, 2.593], [6.385, 9.541, 9.007], [7.767, 2.431, 6.53], [0.936, 7.091, 1.561], [0.04, 8.173, 5.636], [8.44, 7.523, 7.583], [7.062, 4.911, 0.241]], "Si": [[7.766, 3.69, 9.425], [3.927, 3.487, 7.669], [0.153, 6.447, 5.122], [4.319, 4.35, 5.471], [7.347, 0.715, 9.419], [7.077, 3.932, 6.56], [6.272, 3.261, 3.9], [5.588, 2.278, 1.127], [6.116, 0.368, 3.34], [5.189, 8.55, 9.492], [3.521, 9.07, 3.51], [4.977, 6.899, 1.99], [3.51, 6.362, 8.514], [2.951, 6.822, 5.459], [9.016, 5.966, 7.893], [2.532, 1.507, 1.587], [7.977, 1.363, 5.345], [3.405, 4.285, 0.533], [0.977, 7.31, 9.962], [6.215, 4.926, 1.604], [8.494, 9.284, 2.041], [8.342, 8.3, 6.157], [0.388, 1.105, 3.544], [9.589, 6.554, 2.166], [1.472, 9.292, 5.738], [7.44, 6.101, 4.164], [0.187, 4.519, 0.265]], "Ti": [[10.015, 0.456, 9.793], [2.657, 0.499, 8.695]]}}, "structure_relaxed_by_dft": {"cubic_cell_side_angstrom": 10.065, "positions_angstrom": {"N": [[6.415, 6.208, 2.774], [6.385, 3.366, 2.21], [1.765, 1.177, 0.033], [0.028, 5.955, 9.259], [2.754, 8.487, 4.986], [3.85, 2.648, 1.076], [6.628, 1.642, 4.325], [4.513, 5.378, 1.337], [9.183, 6.326, 3.818], [0.416, 8.847, 9.651], [6.62, 2.25, 9.729], [7.13, 4.508, 4.853], [7.867, 4.666, 7.911], [9.333, 3.181, 9.828], [5.392, 3.894, 6.772], [3.651, 4.676, 8.9]], "O": [[9.235, 1.774, 4.338], [8.112, 9.877, 5.902], [8.589, 7.724, 1.627], [3.694, 1.99, 8.076], [3.883, 9.5, 9.433], [2.966, 0.114, 2.422], [4.273, 5.955, 5.07], [4.645, 3.512, 4.156], [1.683, 6.122, 4.756], [5.665, 0.823, 1.836], [5.483, 8.021, 0.946], [4.926, 9.649, 4.052], [1.754, 4.35, 0.723], [1.689, 9.842, 7.235], [3.786, 7.63, 2.828], [9.766, 5.692, 6.442], [4.909, 7.229, 8.583], [8.19, 0.193, 0.751], [1.343, 2.028, 2.602], [7.388, 7.355, 5.279], [3.016, 3.914, 6.329], [1.226, 0.452, 4.74], [9.432, 5.042, 1.618], [8.648, 0.727, 8.484], [7.359, 9.411, 3.142], [2.53, 7.026, 9.634], [2.827, 6.732, 7.077], [9.883, 9.937, 2.573], [6.386, 9.512, 9.024], [7.793, 2.445, 6.508], [0.948, 7.06, 1.574], [0.049, 8.168, 5.64], [8.46, 7.543, 7.607], [7.018, 4.896, 0.223]], "Si": [[7.78, 3.674, 9.451], [3.945, 3.525, 7.67], [0.17, 6.436, 5.118], [4.337, 4.363, 5.478], [7.341, 0.695, 9.412], [7.097, 3.948, 6.563], [6.253, 3.27, 3.896], [5.582, 2.279, 1.119], [6.119, 0.369, 3.329], [5.179, 8.543, 9.51], [3.515, 9.078, 3.51], [4.952, 6.9, 2.01], [3.503, 6.377, 8.525], [2.975, 6.835, 5.466], [9.021, 5.963, 7.904], [2.526, 1.494, 1.536], [7.991, 1.372, 5.327], [3.378, 4.292, 0.535], [0.953, 7.285, 9.979], [6.202, 4.925, 1.604], [8.497, 9.271, 2.019], [8.379, 8.306, 6.177], [0.388, 1.092, 3.522], [9.594, 6.533, 2.166], [1.474, 9.312, 5.749], [7.452, 6.103, 4.17], [0.155, 4.492, 0.266]], "Ti": [[9.998, 0.44, 9.774], [2.723, 0.546, 8.652]]}}, "run_times": ["a learned potential's quench at 7 K/ps in LAMMPS, 4 melts to a run, 4 runs (402 atoms): 3,891 to 4,001 s each on 4 vCPUs (AMD EPYC).", "a learned potential's quench of 6 small cells in LAMMPS (79 atoms): 205 s on 4 vCPUs (AMD EPYC).", "r²SCAN relaxation, 6 runs (76 to 84 atoms): 28 to 58 s each on 16 vCPUs (Intel Xeon).", "r²SCAN single point, 6 runs (76 to 84 atoms): 8 to 17 s each on 16 vCPUs (Intel Xeon).", "HSE06 single point, 6 runs (76 to 84 atoms): 18 to 40 s each on 16 vCPUs (Intel Xeon)."]}